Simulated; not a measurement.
{"reaction": "MoCp2Cl2 + AlCl3 → MoCpCl3 + AlCpCl2", "what": "Exchange of ligands in the gas: Cp on Mo changes places with Cl on the Al of AlCl3.", "abbreviations": {"Cp": "cyclopentadienyl, C5H5"}, "about": "One reaction of two uncharged molecules in the gas. The first is a precursor for atomic layer or chemical vapour deposition, a fragment of one or the product of its earlier exchanges, and the other a co-reactant, etchant, by-product or radical that it may meet. Such reactions run where doses overlap, and are only analogues of those on a surface. The reaction was listed by rule, so the same pair may react faster in another way, and its molecules may never have been made. Each is taken as a monomer, though some, such as BH3 and many of Al's, dimerise. Formulas show which atoms are joined, and no multiple bonds.", "method": {"program": "PySCF 2.15.1, in Gaussian basis sets with density fitting. Elements beyond Kr have scalar-relativistic core potentials, and lighter ones no relativity.", "search": "The learned potential OrbMol-v2 searched each molecule's shapes, conformers and spins. It sought the path from random guesses with the bonds half made, and by drawing the free molecules together, and followed each saddle down on both sides. Isomers of one complex are taken to interconvert freely.", "structures": "The lowest few forms of each molecule and the lowest path's saddles were relaxed in ωB97X-D3(BJ), in def2-TZVP with def2-SVP on C and H. So were that path's intermediates, and the reactants' complex and the deepest one where the potential binds them by over 34 kJ/mol, in one whole spin. That functional also gave the harmonic vibrations (by finite differences), the dipoles, the Mayer bond orders and the Hirshfeld charges, whose free atoms are spherical, spin-restricted Hartree–Fock ones.", "energies": "Single points on those structures in def2-TZVPD, with no counterpoise correction. ωB97M-V is the main method, and each molecule has the spin that is lowest in it. Open shells are unrestricted, and so is a singlet saddle, pair's complex or molecule with a partly filled d shell, where ωB97X-D3(BJ) finds that lower. Those states were tested for stability only in that functional, from which the others start. The d⁰ molecules of Cr, Ru and Os were tested too, unless a doubt says otherwise, but are taken as open shells only where all four functionals prefer that by 8 kJ/mol or more, since exact exchange favours it. Other singlet molecules are restricted and untested. r²SCAN has no exact exchange, and usually puts barriers too low. Spin–orbit coupling is left out, but for the levels of free O, OH and halogen atoms, which are from separate first-order PBE0 runs in our DFT code.", "thermal_terms": "Ideal gases at 1 bar, of rigid rotors with unscaled harmonic vibrations, each in one conformer. The entropy of modes under about 100 cm⁻¹ is damped by Grimme's formula. All the methods share these terms.", "rates": "Transition-state theory from the free reactants over each saddle, with Eckart's tunnelling. That is in series with their meeting, as hard spheres 5 Å across, and with the products' parting, by detailed balance with such a meeting (or for a single product, with its falling apart at kT/h). They're forward rates, in the limit of high pressure, with any complex in a steady state. An error of 10 kJ/mol changes one eightfold at 300 °C. The shared entropies' error can be tenfold too, and isn't in the spread."}, "known_errors": ["Against measurements on small molecules, ωB97M-V missed three of our five marks. Its reaction enthalpies are off by 7 kJ/mol on average (8%) in 27 cases with no transition metal, which passed, and by 20 (24%) in 14 with one, which missed. Its 16 rates of abstraction are off threefold on average, which passed. Its 12 other rates are off twentyfold, and their changes between like cases by 106%, which missed. The worst are its only two of transition metals: Ti(NMe2)4 with NH3 is ten million times too slow, for no known reason, and Fe(CO)4 with H2, which changes spin, 20,000 times too fast. Its 20 activation energies are off by 7 kJ/mol (42%), which missed. In that order CCSD(T), which lacks that Ti case, is off by 6%, 16%, elevenfold, eightfold and 21%. Four more cases have no calculated rate. Nearly all the rates are of silanes and germanes, and none is of Mo, W, Ru, Rh or Ir, nor of an exchange between centres, a silylation, an addition to an oxo or a transfer of O.", "In 47 random cases with a rate, most of them small, a separate search from other random starts gave one over ten times higher in 1 (2%), by 300,000 times, and over ten times lower in 2.", "DFT refines only the potential's lowest saddle for a stage, unless that fails. "], "molecules": {"MoCp2Cl2": {"spin": "singlet", "reacting_bonds": ["Mo–C 2.22 Å, order 0.61; summed over that group's 5 donor atoms, 2.61"], "charges_e": ["Mo +0.50"], "dipole_D": 7.45, "symmetry_number": 1}, "AlCl3": {"spin": "singlet", "reacting_bonds": ["Al–Cl 2.07 Å, order 1.27"], "charges_e": ["Al +0.54"], "dipole_D": 0.0, "symmetry_number": 6}, "MoCpCl3": {"spin": "triplet", "other_spins_over_it_kJ_mol": {"singlet, as one determinant that mixes spins (⟨S²⟩ is 1.00 in ωB97M-V), so the pure spin's gap can be twice this": {"ωB97M-V": 32.3, "PW6B95-D3(BJ)": 27.9, "PBE0-D3(BJ)": 30.9, "r²SCAN-D4": 34.2}}, "reacting_bonds": ["Mo–Cl 2.31 Å, order 1.04"], "charges_e": ["Mo +0.55"], "dipole_D": 6.43, "symmetry_number": 1}, "AlCpCl2": {"spin": "singlet", "reacting_bonds": ["Al–C 2.19 Å, order 0.47; summed over that group's 5 donor atoms, 2.18"], "charges_e": ["Al +0.46"], "dipole_D": 4.17, "symmetry_number": 1}}, "reaction_enthalpy_at_298_K_kJ_mol": {"ωB97M-V": 105.8, "PW6B95-D3(BJ)": 102.3, "PBE0-D3(BJ)": 88.1, "r²SCAN-D4": 76.2, "range": "29.6 kJ/mol, 32% of their mean size", "signs": "agree"}, "of_which_zero_point_kJ_mol": -6.8, "reaction_entropy_at_298_K_J_mol_K": 50.4, "ωB97M-V_reaction_free_energy_at_1_bar_kJ_mol": {"100 °C": 87.4, "200 °C": 82.9, "300 °C": 78.4, "400 °C": 73.9}, "paths": [{"whole_spin": "singlet", "tries": 192, "path": "The lowest found. A lower one may exist.", "stages": [{"saddle_between": "the reactants' complex and an intermediate with both the old and the new bonds, by descents in DFT", "imaginary_mode_cm-1": "86i", "enthalpy_over_the_free_reactants_at_298_K_kJ_mol": {"ωB97M-V": 71.6, "PW6B95-D3(BJ)": 58.7, "PBE0-D3(BJ)": 51.0, "r²SCAN-D4": 39.6, "range": "32.0 kJ/mol, 58% of their mean size", "signs": "agree"}, "of_which_zero_point_kJ_mol": -1.1, "entropy_at_298_K_J_mol_K": -197.6, "parting": ["Mo–C 2.21 Å, order 0.60; summed over that group's 5 donor atoms, 1.83", "Al–Cl 2.13 Å, order 0.98"], "forming": ["Mo–Cl 3.31 Å, order 0.19", "Al–C 2.03 Å, order 0.67; summed over that group's 5 donor atoms, 0.70"], "charge_on_the_first_reactants_atoms_e": 0.35, "structure_Å": "Mo 0.00 0.00 0.00; C -1.30 -1.54 -0.98; H -0.95 -2.56 -0.98; C -2.06 -0.91 0.06; H -2.44 -1.38 0.96; C -2.31 0.44 -0.35; H -2.87 1.19 0.21; C -1.67 0.66 -1.57; H -1.61 1.61 -2.11; C -1.00 -0.55 -1.95; H -0.37 -0.68 -2.83; C 0.01 -0.08 3.03; H -0.16 0.09 4.12; C 1.35 0.26 2.59; H 2.26 -0.21 2.97; C 1.31 1.25 1.62; H 2.18 1.71 1.14; C -0.07 1.68 1.43; H -0.38 2.60 0.94; C -0.85 0.75 2.15; H -1.93 0.81 2.29; Cl 1.91 -1.11 -0.64; Cl 0.90 1.81 -1.31; Al -0.45 -2.04 3.26; Cl -2.58 -2.04 3.50; Cl 0.12 -2.98 1.43; Cl 0.64 -2.74 4.93"}, {"saddle_between": "an intermediate with both the old and the new bonds and the products' complex, by descents in DFT", "imaginary_mode_cm-1": "74i", "enthalpy_over_the_free_reactants_at_298_K_kJ_mol": {"ωB97M-V": 79.8, "PW6B95-D3(BJ)": 65.8, "PBE0-D3(BJ)": 63.4, "r²SCAN-D4": 59.8, "range": "20.0 kJ/mol, 30% of their mean size", "signs": "agree"}, "of_which_zero_point_kJ_mol": -2.2, "entropy_at_298_K_J_mol_K": -189.9, "parting": ["Mo–C 3.13 Å, order 0.20; summed over that group's 5 donor atoms, 0.40", "Al–Cl 2.23 Å, order 0.71"], "forming": ["Mo–Cl 2.46 Å, order 0.67", "Al–C 1.98 Å, order 0.80; summed over that group's 5 donor atoms, 1.12"], "other_bonds_between_the_two": ["Mo–Cl 3.26 Å, order 0.18"], "charge_on_the_first_reactants_atoms_e": 0.15, "spin_on_them": -0.04, "structure_Å": "Mo 0.00 0.00 0.00; C -0.88 0.78 1.89; H -0.52 0.36 2.83; C -0.32 1.91 1.22; H 0.55 2.47 1.53; C -1.07 2.11 0.03; H -0.85 2.86 -0.73; C -2.08 1.12 -0.04; H -2.77 0.98 -0.87; C -1.97 0.30 1.10; H -2.60 -0.57 1.33; C 0.33 -3.58 -1.83; H -0.19 -4.16 -2.61; C 0.75 -2.20 -2.10; H 0.25 -1.52 -2.79; C 1.96 -1.98 -1.44; H 2.54 -1.06 -1.47; C 2.35 -3.19 -0.78; H 3.23 -3.30 -0.15; C 1.41 -4.17 -1.04; H 1.43 -5.20 -0.67; Cl 2.11 0.16 0.99; Cl 0.79 1.03 -1.94; Al -1.10 -3.24 -0.50; Cl -2.41 -1.75 -1.34; Cl -0.11 -2.16 1.18; Cl -2.12 -4.89 0.32"}], "lowest_complexes_found": [{"what": "the reactants' complex", "enthalpy_over_the_free_reactants_at_298_K_kJ_mol": {"ωB97M-V": -158.4, "PW6B95-D3(BJ)": -159.3, "PBE0-D3(BJ)": -155.8, "r²SCAN-D4": -148.2, "range": "11.1 kJ/mol, 7% of their mean size", "signs": "agree"}, "entropy_at_298_K_J_mol_K": -188.8, "parting": ["Mo–C 2.23 Å, order 0.61; summed over that group's 5 donor atoms, 2.69", "Al–Cl 2.13 Å, order 1.03"], "forming": ["Mo–Cl 4.12 Å, order 0.00", "Al–C 3.67 Å, order 0.00"], "other_bonds_between_the_two": ["Cl–Al 2.25 Å, order 0.73"], "charge_on_the_first_reactants_atoms_e": 0.39}, {"what": "an intermediate with both the old and the new bonds", "enthalpy_over_the_free_reactants_at_298_K_kJ_mol": {"ωB97M-V": 42.3, "PW6B95-D3(BJ)": 40.5, "PBE0-D3(BJ)": 26.8, "r²SCAN-D4": 22.8, "range": "19.5 kJ/mol, 59% of their mean size", "signs": "agree"}, "entropy_at_298_K_J_mol_K": -177.0, "parting": ["Mo–C 2.38 Å, order 0.54; summed over that group's 5 donor atoms, 0.77", "Al–Cl 2.19 Å, order 0.82"], "forming": ["Mo–Cl 2.51 Å, order 0.60", "Al–C 2.07 Å, order 0.62; summed over that group's 5 donor atoms, 0.93"], "charge_on_the_first_reactants_atoms_e": 0.16, "spin_on_them": 0.0}]}, {"whole_spin": "triplet", "tries": 272, "path": "The lowest found. A lower one may exist.", "stages": [{"saddle_between": "the reactants' complex and an intermediate with both the old and the new bonds, by descents in DFT", "imaginary_mode_cm-1": "48i", "enthalpy_over_the_free_reactants_at_298_K_kJ_mol": {"ωB97M-V": 56.8, "PW6B95-D3(BJ)": 56.8, "PBE0-D3(BJ)": 36.8, "r²SCAN-D4": 25.1, "range": "31.7 kJ/mol, 72% of their mean size", "signs": "agree"}, "of_which_zero_point_kJ_mol": -5.1, "entropy_at_298_K_J_mol_K": -167.9, "parting": ["Mo–C 2.30 Å, order 0.58; summed over that group's 5 donor atoms, 1.09", "Al–Cl 2.12 Å, order 1.09"], "forming": ["Mo–Cl 3.56 Å, order 0.09", "Al–C 2.14 Å, order 0.52; summed over that group's 5 donor atoms, 0.63"], "charge_on_the_first_reactants_atoms_e": 0.31, "spin_on_them": 1.98, "structure_Å": "Mo 0.00 0.00 0.00; C -1.40 -0.92 -1.87; H -0.64 -1.61 -2.24; C -2.02 -0.96 -0.54; H -2.00 -1.82 0.13; C -3.03 0.03 -0.53; H -3.74 0.21 0.28; C -3.02 0.72 -1.76; H -3.95 1.14 -2.19; C -1.98 0.11 -2.58; H -1.71 0.42 -3.59; C -0.17 -0.11 2.26; H -0.37 -1.09 2.70; C 1.12 0.39 1.92; H 2.07 -0.15 2.03; C 0.95 1.68 1.34; H 1.74 2.31 0.92; C -0.43 1.99 1.34; H -0.89 2.90 0.97; C -1.12 0.88 1.91; H -2.20 0.82 2.04; Cl 0.71 -2.23 0.11; Cl 1.78 0.45 -1.37; Al -2.62 2.81 -1.59; Cl -0.53 3.07 -1.72; Cl -3.63 3.63 -3.26; Cl -3.47 3.34 0.29"}, {"no_saddle_in_DFT": "On the potential the free products can fall together into an intermediate with both the old and the new bonds with no barrier. ωB97X-D3(BJ) single points at 18 places on that approach, from -26 to -87 kJ/mol over those molecules in their lowest spins, rise by 11 kJ/mol, so there may be a barrier of up to about that, but a search from their top found no saddle of this reaction."}]}], "rates": {"whole_spin": "triplet", "°C": [100, 200, 300, 400], "log10_rate_constant_cm3_per_molecule_and_s": {"ωB97M-V": [-23.3, -21.5, -20.3, -19.4], "PW6B95-D3(BJ)": [-23.3, -21.5, -20.3, -19.4], "PBE0-D3(BJ)": [-20.5, -19.3, -18.5, -17.9], "r²SCAN-D4": [-18.8, -18.0, -17.4, -17.0], "range": [4.5, 3.5, 2.9, 2.4]}, "ωB97M-V_log10_chance_per_collision": [-13.6, -11.9, -10.7, -9.9], "ωB97M-V_limited_at_300_°C_by": "a saddle", "ωB97M-V_tunnelling_factor_at_the_highest_saddle": [1.0, 1.0, 1.0, 1.0]}, "doubts": ["Some of these results are doubtful; see the notes after them."], "notes_on_the_results": {"doubts": ["The singlet saddle mixes spins (⟨S²⟩ is 0.72 in ωB97M-V, for 0), so one determinant describes it poorly, and nothing was projected out.", "A complex mixes spins (⟨S²⟩ is 0.58 in ωB97M-V, for 0), so one determinant describes it poorly, and nothing was projected out.", "A stage of the triplet path has no saddle in DFT, and its rate takes that stage to be no bottleneck.", "The rate is the triplet path's, which the reactants in their lowest spins can reach only by a change of spin. That crossing wasn't calculated, and can make it far slower.", "The singlet path, which the reactants enter with no crossing, gives a log10 rate constant of -23.6 at 300 °C in ωB97M-V, which is what would remain if they never crossed on the way in.", "At 100 °C and 1 bar a complex's free energy in ωB97M-V is 87 kJ/mol under both the free reactants' and the products'. So once collisions have cooled it the pair can be held there, and the products may come far more slowly than this rate, which counts only free reactants."]}, "run_times": ["search over shapes, conformers and spins, with the learned potential OrbMol-v2, 4 runs (4 to 23 atoms): 13 to 329 s each on 4 vCPUs (AMD EPYC, Intel Xeon).", "ωB97X-D3(BJ) relaxations and vibrations, and single points in four functionals, in PySCF (23 atoms): 3,498 s on 16 vCPUs (Intel Xeon).", "ωB97X-D3(BJ) relaxations and vibrations, and single points in four functionals, in PySCF (4 atoms): 68 s on 4 vCPUs (AMD EPYC).", "ωB97X-D3(BJ) relaxations and vibrations, and single points in four functionals, in PySCF, 2 runs (13 to 14 atoms): 547 to 6,499 s each on 8 vCPUs (AMD EPYC, Intel Xeon).", "search for a reaction's path, with the learned potential OrbMol-v2, 4 runs (27 atoms): 1,619 to 2,697 s each on 16 vCPUs (AMD EPYC).", "ωB97X-D3(BJ) saddle search and vibrations, and single points in four functionals, in PySCF, 3 runs (27 atoms): 8,247 to 20,503 s each on 32 vCPUs (AMD EPYC, Intel Xeon).", "ωB97X-D3(BJ) descents from a saddle, in PySCF, 2 runs (27 atoms): 11,577 to 19,194 s each on 32 vCPUs (Intel Xeon).", "ωB97X-D3(BJ) relaxation of a complex, its vibrations, and single points in four functionals, in PySCF, 2 runs (27 atoms): 6,316 to 9,700 s each on 32 vCPUs (AMD EPYC).", "ωB97X-D3(BJ) single points along a path, and a saddle search from its top, in PySCF (27 atoms): 47,932 s on 32 vCPUs (AMD EPYC)."]}